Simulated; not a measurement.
{"series": "Single impacts of H at 5 eV on bare W(110), along the normal", "what_changes": "the aim", "about": "These values are gathered from the members' own records, and the series may have further members that aren't given here. A pair of members is compared in the methods that have both. The methods disagree on it if two put it in opposite orders, each by more than any stated margin, and it's otherwise too close to tell if one is within that margin. Signs are counted likewise. A percentage is null where the mean size is within the margin. Agreement between methods doesn't show that they're right.", "quantities": [{"quantity": "the share of its energy that the projectile takes away, in %", "methods_and_checks": ["Each value is from one trajectory of a neutral atom into a slab at rest, by Born–Oppenheimer dynamics in VASP in the functional that is named. It hasn't been checked against measurements. The periodic cells are small, which can change what leaves and the damage. Such cells were tested against much larger ones with Ar, on a learned potential. Where either cell lost an atom off its top, both lost as many in about 70%. The counts of broken bonds differed by 28% of their mean. Bonds are judged by distance."], "members": [{"member": "a point 0.1 Å from the highest W atom", "note": "In r²SCAN: The H is reflected, and keeps 4.91 eV (98.3% of its energy). Nothing else leaves within 74 fs. No bond is left broken or new. The share leaves out the H's loss to the metal's electrons, which may well be the larger.", "r²SCAN": 98.3}, {"member": "point 1 of an evenly scattered sequence", "note": "In r²SCAN: The H is reflected, and keeps 4.82 eV (96.4% of its energy). Nothing else leaves within 100 fs. No bond is left broken or new. The share leaves out the H's loss to the metal's electrons, which may well be the larger. Its own record lists a doubt.", "r²SCAN": 96.4}]}, {"quantity": "the projectile's greatest depth beneath the host's highest atom, in Å", "methods_and_checks": ["Each value is from one trajectory of a neutral atom into a slab at rest, by Born–Oppenheimer dynamics in VASP in the functional that is named. It hasn't been checked against measurements."], "members": [{"member": "a point 0.1 Å from the highest W atom", "r²SCAN": -1.09}, {"member": "point 1 of an evenly scattered sequence", "note": "Its own record lists a doubt.", "r²SCAN": -0.4}]}, {"quantity": "the greatest kinetic energy of any of the slab's atoms, in eV", "methods_and_checks": ["Each value is from one trajectory of a neutral atom into a slab at rest, by Born–Oppenheimer dynamics in VASP in the functional that is named. It hasn't been checked against measurements."], "members": [{"member": "a point 0.1 Å from the highest W atom", "r²SCAN": 0.11}, {"member": "point 1 of an evenly scattered sequence", "note": "Its own record lists a doubt.", "r²SCAN": 0.05}]}, {"quantity": "the potential energy at the step with the greatest force on the projectile, in eV", "methods_and_checks": ["Single points in VASP on structures from one r²SCAN trajectory for each member, counted from the slab at rest and the projectile far away. All the methods share those structures, and what an impact leaves is partly chance, so their agreement doesn't make a jump between members a trend. No such energy has been checked against a measurement."], "members": [{"member": "a point 0.1 Å from the highest W atom", "r²SCAN": 5.02, "r²SCAN+rVV10": 5.0, "PBEsol": 4.95, "RPBE": 5.3}, {"member": "point 1 of an evenly scattered sequence", "note": "Its own record lists a doubt.", "r²SCAN": 1.35, "r²SCAN+rVV10": 1.33, "PBEsol": 1.25, "RPBE": 1.66}], "agreement": {"margin": 0.2, "all methods": {"on_each_member's_sign": {"agree": 2, "disagree": 0}, "on_each_pair's_order": {"agree": 1, "disagree": 0}}, "r²SCAN+rVV10 against r²SCAN": {"on_each_member's_sign": {"agree": 2, "disagree": 0}, "on_each_pair's_order": {"agree": 1, "disagree": 0}, "mean_difference": -0.02, "mean_absolute_difference_as_percent_of_the_mean_size": 0.6, "mean_absolute_difference_in_changes_between_members_as_percent_of_their_mean_size": 0.0}, "PBEsol against r²SCAN": {"on_each_member's_sign": {"agree": 2, "disagree": 0}, "on_each_pair's_order": {"agree": 1, "disagree": 0}, "mean_difference": -0.085, "mean_absolute_difference_as_percent_of_the_mean_size": 2.7, "mean_absolute_difference_in_changes_between_members_as_percent_of_their_mean_size": 0.8}, "RPBE against r²SCAN": {"on_each_member's_sign": {"agree": 2, "disagree": 0}, "on_each_pair's_order": {"agree": 1, "disagree": 0}, "mean_difference": 0.295, "mean_absolute_difference_as_percent_of_the_mean_size": 9.3, "mean_absolute_difference_in_changes_between_members_as_percent_of_their_mean_size": 0.8}}}]}